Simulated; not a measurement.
{"film": "amorphous In–Ga–Zn oxide (In:Ga:Zn = 1:3:2)", "defect": "one added F", "series": "Added F atoms in amorphous In–Ga–Zn oxide (In:Ga:Zn = 1:3:2), from site to site", "method": "Plane-wave PAW DFT in our DFT code, at the one k-point (¼, ¼, ¼) and at the film's own fixed lattice. r²SCAN found the structures, with the middle of a smooth cutoff at 330 eV in the searches and then at 540 eV. HSE06, DD-PBE0 and HISS are single points at those structures, at 510 eV. DD-PBE0 has 1/ε∞ = 0.294 of exact exchange, by the film's calculated ε∞, and HISS is a double range-separated hybrid. An even number of electrons was relaxed without spin, and then tested for a lower magnetic state in r²SCAN, but not in the hybrids. \"HSE06, relaxed\" is no single point, but has each structure converged again in HSE06. At each charge DFT relaxed starting structures about the site. Where a first round of those gave a form of the wanted sort, with an even number of electrons, a learned potential proposed more. The lowest form of that sort was taken, which needn't be the lowest in the cell. Where hops were searched, it then settled, step by step, into any lower minimum that it reaches with its charge kept, either over less than 0.2 eV or, if that minimum is no hop away, by a way no higher than its lowest hop. The film wasn't annealed about it. Only the ion F⁻ was searched, between the film's atoms or in the place of an O that it pushes out. The first starts lay within about 3.5 Å of the chosen O, and were followed wherever they relaxed to. A hop moves the defect by over 1.5 Å, or changes which anions are bonded to each other. It keeps its charge all the way, and in r²SCAN has a barrier back of at least 0.15 eV. Ways on which the charge leaves for a band weren't aimed at, and don't count. A move of under 2.5 Å counts only if the ion both loses a metal and gains one. Changing places with an O was hardly searched. A hop may only cross the void that it's in, and leaving that can take several times as much, so the lowest doesn't show how mobile it is. A hop's barrier is r²SCAN's highest saddle over the start, with no zero-point energy or correction for images. Where it has several, those within 0.1 eV of that one were tested too, and some lower ones, as where its prefactor is large. Its rate adds the waiting time over any of them that lengthens the wait by a quarter or more in some method. An untested one may still be the slowest. A rate is along that one way, and counts no time in any minimum but the start. A hop's end may fall further. A single hop may be undone, so these aren't the activation energies of diffusion. Climbing-image nudged elastic bands (NEBs) ran towards the likeliest neighbouring minima. A saddle was sought at each hump, and any that converged was relaxed down both sides, until saddles, or NEBs with no hump, joined the two ends, or a few rounds had run. The lowest hops found are given, with each sort of end in turn. Rates are from harmonic transition-state theory with quantum modes and no thermal expansion, times Skodje and Truhlar's tunnelling factor for a parabolic barrier. A prefactor is one saddle's rate divided by exp(−barrier/kT), so it includes the zero-point energy, which the barrier leaves out. Every method's rate has r²SCAN's prefactor, in which any other mode within 15 cm⁻¹ of zero counts as 15. The modes are the whole cell's, at the lower cutoff. Structures and charges are r²SCAN's. A way that was still unjoined after a few rounds of NEBs was dropped, unless those put it under every joined hop, in which case more were run. In, Ga and Zn count as bonded to O, F or N within 2.65, 2.35 and 2.5 Å, and to Cl within 0.35 more. Two anions are bonded within 2.1 Å, or 2.3 with Cl. A metal's count of O leaves out an added O₂. Its bond to O is broken or made if it passes that length by 0.15 Å on both sides.", "film's_making": "The film is modelled by 8 cubic, periodic and stoichiometric cells of 168 atoms, with no surface and no hydrogen of their own. A learned potential cooled each from a melt, at 10 K/ps from 1,900 to 700 K, at no pressure. r²SCAN relaxed the cells to zero pressure, though a cube keeps a shear stress of about 1 GPa, and aged them: it put a vacancy (neutral, and +2) or a proton at each O, or a hydride beside each metal atom, relaxed, undid that and relaxed again, and kept any form that was over 0.04 eV lower with no O–O or metal–metal bond. A wider search can still find lower ones. A sputtered or ALD film isn't made so, and its structure may differ.", "known_errors": "At 14 sites of seven such defects in two compositions, r²SCAN's search was repeated with about twice the starts and paths. Two, of F and Cl in an O's place, found lower starts and hadn't ended. Of the others' 14 lowest barriers, eight stayed within 0.05 eV, and six fell, by 3 to 23%, so a lower hop is often missed. Converged again in cells four times as large, in r²SCAN at the lower cutoff, 13 barriers moved by 0.06 eV (root mean square; 4% of their mean), and one of them by about 20%. Another, which moves 26 atoms, didn't converge there. At the same structures, 94 r²SCAN barriers, none of them O₂'s, differed in VASP by 0.05 eV (root mean square; 4% of their mean), and the oxide ion's by 9%. Against the RPA at the same structures, 131 barriers of F, Cl, N₂ and the oxide ion differed by 8% in r²SCAN, 4% in HSE06, 5% in DD-PBE0 and 14% in HISS (root mean squares, over their mean of 1.3 eV). These defects' prefactors weren't tested, and nor was the harmonic approximation.", "lab_check": "We know of no measured barrier or rate that is surely this defect's, so these values are unchecked.", "cell": {"atoms": "In12 Ga36 Zn24 O96", "side_Å": 12.93, "film's_density_g/cm³": 5.48}, "site": "cell 7, site 80, an O that was chosen at random, apart from its cell's others", "charges": [{"charge": "−1", "start": {"it_is": "a fluoride ion", "its_anions": [{"atom": "F", "its_metals_(and_how_many_O_each_has)": "In at 2.12 Å (5 O), Zn at 2.35 Å (4 O), In at 2.39 Å (5 O)", "Bader_charge_e": -0.8}]}, "search": "21 relaxations at neighbouring places, 25 NEBs and 14 saddles, some of which may be the same", "hops": [{"hop": "F moves to another place", "its_move_Å": 2.89, "its_metals": {"kept": "In", "lost": "InZn", "gained": "Ga"}, "saddles_on_the_way": 2, "film's_change": {"furthest_move": "F by 2.89 Å", "move_over_0.5_Å": "1 F and 4 O", "bonds_broken": "1 In–O and 1 Zn–O", "bonds_made": "3 In–O and 2 Zn–O"}, "saddle": {"its_unstable_mode_moves_most": "F", "its_anions": [{"atom": "F", "its_metals_(and_how_many_O_each_has)": "In at 2.05 Å (4 O), Zn at 2.22 Å (4 O)", "Bader_charge_e": -0.79}], "atoms_within_3.5_Å_of_the_moving_F_xyz": "F 0.00 0.00 0.00; In 0.76 -1.57 1.09; Zn -1.74 -0.93 -1.02; O -0.91 -2.34 0.07; O 1.15 2.02 -0.99; O -1.96 0.93 -1.60; O 0.84 1.39 2.27; Ga 1.39 2.38 0.84; Ga -0.38 1.95 -2.15; O 1.55 -1.42 -2.21; O -1.98 1.94 1.38; In 2.25 0.62 -2.13; Ga -0.82 1.53 2.82; O 0.46 0.66 -3.32; O 2.62 -1.15 1.86", "imaginary_wavenumber_cm⁻¹": 76}, "end": {"it_is": "a fluoride ion", "its_anions": [{"atom": "F", "its_metals_(and_how_many_O_each_has)": "In at 2.10 Å (4 O), Ga at 2.15 Å (4 O)", "Bader_charge_e": -0.8}]}, "end_over_the_start_eV": {"r²SCAN": 0.9, "HSE06": 0.95, "DD-PBE0": 1.0, "HISS": 1.16, "HSE06, relaxed": 0.95}, "barrier_eV": {"r²SCAN": 1.2, "HSE06": 1.27, "DD-PBE0": 1.32, "HISS": 1.49, "HSE06, relaxed": 1.27}, "barrier's_range_across_methods": {"eV": 0.28, "percent_of_their_mean": 22}, "zero-point_change_eV": -0.05, "rates": {"100 °C": {"prefactor_THz": 17.0, "log10_of_the_rate_per_second": {"r²SCAN": -3.0, "HSE06": -3.9, "DD-PBE0": -4.6, "HISS": -6.8, "HSE06, relaxed": -3.9}, "range_in_decades": 3.8}, "250 °C": {"prefactor_THz": 14.0, "log10_of_the_rate_per_second": {"r²SCAN": 1.6, "HSE06": 0.9, "DD-PBE0": 0.4, "HISS": -1.2, "HSE06, relaxed": 0.9}, "range_in_decades": 2.7}, "400 °C": {"prefactor_THz": 13.0, "log10_of_the_rate_per_second": {"r²SCAN": 4.1, "HSE06": 3.6, "DD-PBE0": 3.2, "HISS": 2.0, "HSE06, relaxed": 3.6}, "range_in_decades": 2.1}}}, {"hop": "F moves to another place", "its_move_Å": 5.69, "its_metals": {"kept": "none", "lost": "In2Zn", "gained": "GaZn"}, "saddles_on_the_way": 2, "film's_change": {"furthest_move": "F by 5.69 Å", "move_over_0.5_Å": "1 F", "bonds_broken": "1 Zn–O"}, "saddle": {"its_unstable_mode_moves_most": "F", "its_anions": [{"atom": "F", "its_metals_(and_how_many_O_each_has)": "Zn at 1.96 Å (4 O), Ga at 2.20 Å (4 O), In at 2.56 Å (5 O)", "Bader_charge_e": -0.81}], "atoms_within_3.5_Å_of_the_moving_F_xyz": "F 0.00 0.00 0.00; Zn 0.96 0.09 -1.70; Ga 0.64 1.43 1.55; O -0.85 0.47 2.24; In -1.64 -1.10 -1.63; O 2.24 0.40 1.31; O 0.23 -1.89 -1.93; O -0.71 0.62 -2.62; In -0.05 -1.45 2.40; O -2.88 -0.13 -0.19; Ga -2.59 0.58 1.52; O 2.12 1.81 -1.39; O 1.38 -2.57 1.26; O 0.27 3.12 0.92; Zn 0.89 -3.12 -0.65; Zn 3.12 -1.32 0.45", "imaginary_wavenumber_cm⁻¹": 84}, "end": {"it_is": "a fluoride ion", "its_anions": [{"atom": "F", "its_metals_(and_how_many_O_each_has)": "Zn at 2.07 Å (4 O), Ga at 2.15 Å (4 O)", "Bader_charge_e": -0.82}]}, "end_over_the_start_eV": {"r²SCAN": 0.57, "HSE06": 0.62, "DD-PBE0": 0.67, "HISS": 0.82, "HSE06, relaxed": 0.62}, "barrier_eV": {"r²SCAN": 1.5, "HSE06": 1.57, "DD-PBE0": 1.63, "HISS": 1.83, "HSE06, relaxed": 1.56}, "barrier's_range_across_methods": {"eV": 0.33, "percent_of_their_mean": 20}, "zero-point_change_eV": -0.08, "rates": {"100 °C": {"prefactor_THz": 74.0, "log10_of_the_rate_per_second": {"r²SCAN": -6.4, "HSE06": -7.3, "DD-PBE0": -8.2, "HISS": -10.8, "HSE06, relaxed": -7.2}, "range_in_decades": 4.4}, "250 °C": {"prefactor_THz": 55.0, "log10_of_the_rate_per_second": {"r²SCAN": -0.7, "HSE06": -1.4, "DD-PBE0": -2.0, "HISS": -3.9, "HSE06, relaxed": -1.3}, "range_in_decades": 3.1}, "400 °C": {"prefactor_THz": 48.0, "log10_of_the_rate_per_second": {"r²SCAN": 2.4, "HSE06": 2.0, "DD-PBE0": 1.5, "HISS": 0.0, "HSE06, relaxed": 2.0}, "range_in_decades": 2.4}}}], "barriers_of_the_other_hops_that_were_found,_in_r²SCAN_at_the_lower_cutoff_eV": [1.57, 1.64, 1.77, 2.07, 2.5]}], "note_on_the_runs": "A run of rough relaxations has up to four, with the time of all and the steps of the longest.", "run_times": ["rough r²SCAN relaxations of a search, in our DFT code, 6 runs (169 atoms): 356 to 785 s each on 4 vCPUs (AMD EPYC, AMD EPYC 9755, Intel Xeon).", "rough r²SCAN bands, with their saddles and descents, in our DFT code, 25 runs (169 atoms): 347 to 11,778 s each on 4 vCPUs (AMD EPYC, AMD EPYC 9755, Intel Xeon).", "r²SCAN saddle search and single point, in our DFT code, 2 runs (169 atoms): 280 to 286 s each on 8 vCPUs (AMD EPYC, AMD EPYC 9755).", "single points in HSE06, DD-PBE0, HISS, with the search for lower states, in our DFT code, 4 runs (169 atoms): 39 to 66 s each on one H100.", "HSE06 saddle search and single point, in our DFT code, 2 runs (169 atoms): 27 to 28 s each on one H100.", "r²SCAN relaxation and single point, in our DFT code, 2 runs (169 atoms): 254 to 292 s each on 8 vCPUs (AMD EPYC 9755).", "HSE06 relaxation and single point, in our DFT code, 2 runs (169 atoms): 22 to 25 s each on one H100.", "the whole cell's rough r²SCAN force constants, by finite differences, in our DFT code, 3 runs (169 atoms): 242 to 301 s each on one H100."]}